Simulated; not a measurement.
{"material": "Cmcm Y₃Ge₄(001) on Fm-3m Xe(111)", "family": "metals on semiconductors and insulators", "design": {"substrate": "Xe", "film": "Y3Ge4", "fit": 1}, "method": "One abrupt interface between two stoichiometric slabs in vacuum, at 0 K, with the film strained to the substrate. Indices are on the axes of each space group's standard setting. Each crystal was relaxed beforehand in r²SCAN+rVV10 in VASP. The learned potential PET-MAD ranked its faces and endings, and with D3 chose the arrangement, and but for magnetic metals and some other magnets set the film's thinning and inner displacements and each slab's far face, which DFT holds as they are. r²SCAN+rVV10 in our DFT code (PAW, 480 eV, dipole correction) relaxed up to 6 Å on each side of the interface, and the same atoms of each slab alone, for up to three pairs of endings. The values are those of the pair with the highest work of separation less the cost of its two cuts, which is the potential's less what the bare slabs gain in DFT. Band edges are those of the unstrained bulk crystals in HSE06, plus any spin–orbit shift from r²SCAN in VASP, lined up by the atoms' potentials in each slab's middle, and followed to the interface along any field there.", "check_against_measurements": {"summary": "The barriers were compared with published measurements on 249 pairs, whatever face was measured and with a pair's two barriers related by its measured gap, and were 0.45 eV off for electrons and 0.53 for holes (root mean square), with the largest misses on wide gaps. Their differences between two substrates under one metal beat predicting none, though for electrons only narrowly without the gaps of over 5 eV, but those between two metals on one substrate didn't: they were 0.44 eV off against 0.38, though 70% of those measured at 0.2 eV or more had the right sign. The works were compared with those of 62 pairs, mostly from liquid drops on ceramics or glass and then raised by 28% (the median by which the solid metals' calculated surface energies exceed their liquids' measured surface tensions), and were 0.76 J/m² too high on average, most of all on nitrides, SiC and diamond, and their differences were worse than predicting none (1.04 against 0.54 J/m²). The dipole is unchecked. Where two metals' barriers were calculated to differ by 0.65 eV or more, the measured difference was typically a third of that, so a ranking of metals is the calculation's, and may not hold in real contacts. The 25 electron barriers that were calculated at 0.6 eV or less, with 1.5 eV or more for holes, were 0.5 eV too low on average. About a fifth of the library was added after this comparison: most of its magnets, ordered alloys and semimetals, every crystal of over 24 atoms, and those with Pr, Nd or a noble gas. Eleven electron barriers with those metals, seven of them Cr's, were then 0.77 eV off, or 0.43 without Cr on BN, which was 2.2 eV too low. Three more were stopped unfinished.", "properties": {"electron barrier": {"bar": "missed, with an error in a change of substrate of 0.63 eV, against a bar of 0.40 and 1.31 for predicting no change", "least_change_taken_as_resolved": "0.65 eV"}, "hole barrier": {"bar": "missed, with an error in a change of substrate of 0.80 eV, against a bar of 0.40 and 1.71 for predicting no change", "least_change_taken_as_resolved": "0.8 eV"}}, "failed": {"a barrier's change between two metals on one substrate": "an error of 0.44 eV, against a bar of 0.40 and 0.38 for predicting no change", "work of separation": "an error in a change of 1.04 J/m², against a bar of 0.45 and 0.54 for predicting no change"}}, "known_limit": "Against measurements of liquid metals on crystals with a gap, this method's works of separation did worse than predicting no change. They are those of ideal, clean faces, and can be many times the measured ones, above all on diamond, SiC and nitrides. Our DFT code often warns that a k-mesh, which is shifted off Γ, lacks the crystal's symmetry. For 107 bulk crystals with that warning, the HSE06 gaps were within 0.1 eV of VASP's. Its effect on the slabs is untested.", "warnings": ["Nothing tests how far the two crystals would react in time, or whether this interface could be grown. Other faces, endings or oxygen contents can give very different values."], "substrate": {"formula": "Xe", "space_group": "Fm-3m", "lattice_lengths_A": [6.121, 6.121, 6.121], "face": "(111)", "cells_in_the_ending": 1, "outer_planes_before_relaxing": "Xe, Xe at 3.5 Å", "hse06_gap_eV": 6.97, "r2scan_rvv10_gap_without_spin_orbit_coupling_eV": 6.83, "spin_orbit_coupling_included": true, "bare_ionisation_energy_eV": 7.96, "bare_electron_affinity_eV": 0.99}, "film": {"formula": "Y3Ge4", "space_group": "Cmcm", "lattice_lengths_A": [4.066, 10.633, 14.208], "face": "(001)", "cells_in_the_ending": 1, "outer_planes_before_relaxing": "YGe, YGe at 2.2 Å", "on_the_relaxed_bare_face": "each element's outermost atom lies at a depth of 0.0 Å for Ge and 0.0 Å for Y", "note": "The lattice lengths are the unstrained crystal's, and the bare levels the strained film's.", "bare_work_function_eV": 2.96}, "fit": "6 cells of Y₃Ge₄(001) on 8 of Xe(111), with [5-10] along [2-31], in 129.8 Å² and 132 atoms; the film is strained by +1.4% and −1.4% in the plane and +0.2% along its normal", "values": {"electron_barrier_eV": 1.23, "hole_barrier_eV": 5.74, "work_of_separation_J_per_m2": 0.21, "shortest_distance_across_A": 3.45, "interface_dipole_eV": 0.74}, "standard_errors": {"work_of_separation_J_per_m2": 0.02, "electron_barrier_eV": 1.0, "hole_barrier_eV": 1.0, "interface_dipole_eV": 0.26, "shortest_distance_across_A": 0.32}, "definitions": {"electron_barrier_eV": "The substrate's conduction edge less the Fermi level.", "hole_barrier_eV": "The Fermi level less the substrate's valence edge.", "work_of_separation_J_per_m2": "The energy to part the interface into two relaxed slabs, with the film still strained.", "shortest_distance_across_A": "The shortest distance between an atom of the substrate and one of the film.", "interface_dipole_eV": "How far joining raises the film's levels against the substrate's, from where a common vacuum level puts them.", "standard_errors": "Rough allowances for tied endings, a field in a slab, charge in r²SCAN's bands or a semimetal's gap on the k-mesh. They aren't statistical, and leave out the method's own error."}, "search": ["the learned potential PET-MAD, with D3's dispersion, relaxed 48 placings of 3 pairs of endings, and has a work of separation of 0.19 J/m² for this one", "Y₃Ge₄ ends, before relaxing and in one cell of its face, in YGe, YGe at 2.2 Å"], "other_endings": ["in the same DFT with Y₃Ge₄ ending in Ge, YGe at 1.5 Å, which ranks 0.01 J/m² behind: electron barrier 3.23 eV, hole barrier 3.74 eV, dipole +0.23 eV and work of separation 0.17 J/m², with a bare work function of 4.44 eV for Y₃Ge₄ and Ge–Xe nearest across (its joined cell's furthest atom, of Ge, moved 0.47 Å)", "in the same DFT with Y₃Ge₄ ending in YGe, Ge at 1.5 Å, YGe at 3.0 Å, which ranks 0.11 J/m² behind: electron barrier 2.48 eV, hole barrier 4.49 eV, dipole +0.60 eV and work of separation 0.19 J/m², with a bare work function of 4.07 eV for Y₃Ge₄ and Y–Xe nearest across (its joined cell's furthest atom, of Ge, moved 0.86 Å)", "another pair of endings ties with the first, in this ranking or in the potential's alone, so its values could have come first"], "bonding": "shortest distance across 3.45 Å (Y–Xe, the film's atom first); contacts within 1.17 times their covalent radii and 0.7 Å of both atoms' shortest: Y–Xe 3.9 per nm² at 3.45–3.82 Å", "structure": {"cell_A": [[-2.164, 11.245, 0.0], [-10.82, -3.748, 0.0], [0.0, 0.0, 48.0]], "symbols": "Xe Xe Xe Xe Xe Xe Xe Xe Xe Xe Xe Xe Xe Xe Xe Xe Xe Xe Xe Xe Xe Xe Xe Xe Xe Xe Xe Xe Xe Xe Xe Xe Xe Xe Xe Xe Xe Xe Xe Xe Xe Xe Xe Xe Xe Xe Xe Xe Ge Y Ge Y Ge Ge Y Ge Y Ge Y Ge Ge Y Ge Y Ge Y Ge Ge Y Ge Y Ge Y Ge Ge Y Ge Y Ge Y Ge Ge Y Ge Y Ge Y Ge Ge Y Ge Y Ge Y Ge Ge Y Ge Y Ge Y Ge Ge Y Ge Y Ge Y Ge Ge Y Ge Y Ge Y Ge Ge Y Ge Y Ge Y Ge Ge Y Ge Y Ge Y Ge Ge Y", "substrate_atoms": 48, "positions_from_the_learned_potential_A": [[-6.5, 1.24, 7.08], [-8.67, 2.5, 10.69], [-10.82, 3.75, 14.3], [-6.49, 1.25, 17.84], [-8.68, 2.47, 21.43], [-8.55, 0.08, 25.08], [-8.66, 4.99, 7.08], [-10.83, 6.25, 10.69], [-10.82, -3.75, 14.3], [-8.66, 5.0, 17.84], [-10.82, 6.21, 21.59], [-10.8, 3.65, 25.13], [-2.17, 1.24, 7.08], [-4.34, 2.5, 10.69], [-6.49, 3.75, 14.3], [-2.16, 1.25, 17.84], [-4.35, 2.54, 21.33], [-4.41, 0.04, 24.65], [-4.34, 4.99, 7.08], [-6.5, 6.25, 10.69], [-8.66, 7.5, 14.3], [-4.33, 5.0, 17.84], [-6.53, 6.28, 21.32], [-6.55, 3.94, 24.81], [-6.5, 8.74, 7.08], [-6.5, -1.25, 10.69], [-8.66, 0.0, 14.3], [-6.49, 8.75, 17.84], [-6.57, -1.26, 21.34], [-8.54, 7.69, 25.04], [-8.66, -2.51, 7.08], [-10.83, -1.25, 10.69], [-2.16, 3.75, 14.3], [-8.66, -2.5, 17.84], [-10.86, -1.29, 21.64], [-2.2, 11.09, 25.23], [-10.83, 1.24, 7.08], [-2.18, 6.25, 10.69], [-4.33, 7.5, 14.3], [-10.82, 1.25, 17.84], [-2.15, 6.2, 21.44], [-2.44, 3.54, 25.25], [-2.17, 8.74, 7.08], [-4.34, 9.99, 10.69], [-4.33, 0.0, 14.3], [-2.16, 8.75, 17.84], [-4.31, 10.0, 21.33], [-4.38, 7.52, 24.75], [-11.16, 5.48, 40.92], [-8.1, 5.43, 39.82], [-5.04, 5.36, 39.58], [-5.68, 7.42, 37.56], [-6.35, 4.27, 37.66], [-5.04, 5.35, 35.6], [-8.05, 5.47, 35.43], [-10.7, 5.87, 34.05], [-5.42, 5.03, 32.67], [-8.43, 5.14, 32.53], [-7.75, 3.11, 30.49], [-7.14, 6.22, 30.46], [-8.39, 5.19, 28.46], [-5.46, 4.99, 28.42], [-5.75, 7.36, 40.92], [-2.69, 7.31, 39.82], [-10.45, 3.48, 39.58], [-11.09, 5.55, 37.56], [-11.76, 2.4, 37.66], [-10.45, 3.48, 35.6], [-2.64, 7.35, 35.43], [-5.29, 7.74, 34.05], [-10.83, 3.16, 32.67], [-3.03, 7.02, 32.53], [-2.34, 4.99, 30.49], [-1.73, 8.1, 30.47], [-2.96, 7.08, 28.44], [-10.86, 3.13, 28.44], [-8.64, 2.36, 40.92], [-5.57, 2.31, 39.82], [-2.51, 2.23, 39.58], [-3.16, 4.3, 37.56], [-3.83, 1.15, 37.66], [-2.51, 2.23, 35.6], [-5.53, 2.35, 35.43], [-8.18, 2.74, 34.05], [-2.9, 1.91, 32.67], [-5.91, 2.02, 32.53], [-5.23, -0.01, 30.48], [-4.61, 3.1, 30.46], [-5.84, 2.08, 28.44], [-2.92, 1.89, 28.41], [-3.23, 4.24, 40.92], [-10.98, 0.44, 39.82], [-7.92, 0.36, 39.58], [-8.57, 2.42, 37.56], [-9.24, -0.73, 37.66], [-7.92, 0.35, 35.6], [-10.94, 0.48, 35.43], [-2.77, 4.62, 34.05], [-8.31, 0.03, 32.67], [-11.32, 0.15, 32.53], [-10.64, -1.89, 30.5], [-10.01, 1.23, 30.48], [-11.25, 0.22, 28.47], [-8.34, 0.0, 28.43], [-6.11, -0.76, 40.92], [-3.05, -0.81, 39.82], [-2.15, 10.35, 39.58], [-0.63, 1.17, 37.56], [-3.46, 9.27, 37.66], [-2.15, 10.35, 35.6], [-3.0, -0.77, 35.43], [-5.66, -0.38, 34.05], [-2.54, 10.03, 32.67], [-3.39, -1.1, 32.52], [-4.87, 8.11, 30.48], [-2.09, -0.02, 30.46], [-3.33, -1.03, 28.43], [-2.57, 10.01, 28.42], [-0.7, 1.11, 40.92], [-8.46, -2.69, 39.82], [-7.56, 8.48, 39.58], [-6.04, -0.7, 37.56], [-8.88, 7.4, 37.66], [-7.56, 8.48, 35.6], [-8.41, -2.65, 35.43], [-11.07, -2.26, 34.05], [-7.95, 8.15, 32.67], [-8.8, -2.98, 32.53], [-10.28, 6.23, 30.49], [-7.49, -1.9, 30.47], [-8.75, -2.91, 28.47], [-7.99, 8.11, 28.4]], "relaxed_positions_A": [[-6.5, 1.24, 7.08], [-8.67, 2.5, 10.69], [-10.82, 3.75, 14.3], [-6.49, 1.25, 17.84], [-8.68, 2.48, 21.39], [-8.54, 0.08, 24.99], [-8.66, 4.99, 7.08], [-10.83, 6.25, 10.69], [-10.82, -3.75, 14.3], [-8.66, 5.0, 17.84], [-10.83, 6.2, 21.49], [-10.78, 3.67, 25.04], [-2.17, 1.24, 7.08], [-4.34, 2.5, 10.69], [-6.49, 3.75, 14.3], [-2.16, 1.25, 17.84], [-4.34, 2.54, 21.31], [-4.4, 0.06, 24.68], [-4.34, 4.99, 7.08], [-6.5, 6.25, 10.69], [-8.66, 7.5, 14.3], [-4.33, 5.0, 17.84], [-6.52, 6.27, 21.29], [-6.54, 3.9, 24.75], [-6.5, 8.74, 7.08], [-6.5, -1.25, 10.69], [-8.66, 0.0, 14.3], [-6.49, 8.75, 17.84], [-6.54, -1.25, 21.32], [-8.6, 7.63, 24.91], [-8.66, -2.51, 7.08], [-10.83, -1.25, 10.69], [-2.16, 3.75, 14.3], [-8.66, -2.5, 17.84], [-10.83, -1.29, 21.56], [-2.17, 11.13, 25.11], [-10.83, 1.24, 7.08], [-2.18, 6.25, 10.69], [-4.33, 7.5, 14.3], [-10.82, 1.25, 17.84], [-2.15, 6.21, 21.43], [-2.34, 3.64, 25.07], [-2.17, 8.74, 7.08], [-4.34, 9.99, 10.69], [-4.33, 0.0, 14.3], [-2.16, 8.75, 17.84], [-4.31, 10.01, 21.31], [-4.39, 7.51, 24.78], [-11.14, 5.5, 40.93], [-8.07, 5.45, 39.83], [-5.01, 5.37, 39.59], [-5.66, 7.44, 37.57], [-6.33, 4.29, 37.67], [-5.01, 5.37, 35.61], [-8.03, 5.49, 35.44], [-10.68, 5.88, 34.06], [-5.44, 5.02, 32.7], [-8.43, 5.14, 32.53], [-7.75, 3.11, 30.52], [-7.15, 6.22, 30.45], [-8.36, 5.2, 28.45], [-5.4, 5.04, 28.45], [-5.73, 7.38, 40.93], [-2.66, 7.33, 39.83], [-10.42, 3.5, 39.59], [-11.07, 5.56, 37.57], [-11.74, 2.41, 37.67], [-10.42, 3.49, 35.61], [-2.62, 7.36, 35.44], [-5.27, 7.76, 34.06], [-10.84, 3.15, 32.7], [-3.02, 7.01, 32.54], [-2.34, 4.99, 30.52], [-1.74, 8.1, 30.46], [-2.95, 7.09, 28.46], [-10.81, 3.18, 28.46], [-8.61, 2.38, 40.93], [-5.55, 2.33, 39.83], [-2.49, 2.25, 39.59], [-3.13, 4.31, 37.57], [-3.8, 1.16, 37.67], [-2.49, 2.24, 35.61], [-5.5, 2.37, 35.44], [-8.16, 2.76, 34.06], [-2.91, 1.89, 32.7], [-5.91, 2.01, 32.53], [-5.23, -0.01, 30.51], [-4.62, 3.1, 30.45], [-5.83, 2.07, 28.45], [-2.87, 1.93, 28.45], [-3.2, 4.25, 40.93], [-10.96, 0.45, 39.83], [-7.9, 0.38, 39.59], [-8.54, 2.44, 37.57], [-9.21, -0.71, 37.67], [-7.9, 0.37, 35.61], [-10.91, 0.49, 35.44], [-2.75, 4.63, 34.06], [-8.32, 0.02, 32.7], [-11.32, 0.14, 32.54], [-10.64, -1.88, 30.52], [-10.03, 1.22, 30.46], [-11.24, 0.23, 28.47], [-8.28, 0.05, 28.45], [-6.09, -0.75, 40.93], [-3.02, -0.8, 39.83], [-2.13, 10.37, 39.59], [-0.61, 1.19, 37.57], [-3.44, 9.29, 37.67], [-2.13, 10.37, 35.61], [-2.98, -0.76, 35.44], [-5.63, -0.37, 34.06], [-2.55, 10.02, 32.7], [-3.38, -1.11, 32.53], [-4.87, 8.11, 30.52], [-2.1, -0.02, 30.45], [-3.31, -1.04, 28.45], [-2.51, 10.05, 28.45], [-0.68, 1.13, 40.93], [-8.43, -2.67, 39.83], [-7.54, 8.5, 39.59], [-6.02, -0.68, 37.57], [-8.85, 7.41, 37.67], [-7.54, 8.49, 35.61], [-8.39, -2.63, 35.44], [-11.04, -2.24, 34.06], [-7.96, 8.14, 32.7], [-8.79, -2.98, 32.54], [-10.28, 6.24, 30.52], [-7.5, -1.9, 30.46], [-8.73, -2.91, 28.46], [-7.93, 8.16, 28.44]], "largest_force_eV_per_A": 0.023}, "run_times": ["structure search with the learned potential PET-MAD and D3 (132 atoms): 240 s on 16 vCPUs (AMD EPYC).", "r²SCAN+rVV10 potentials and edges of a bulk crystal in our DFT code (1 atoms): 4 s on 16 vCPUs (AMD EPYC).", "HSE06 band edges of a bulk crystal in our DFT code (1 atoms): 6 s on 16 vCPUs (AMD EPYC).", "r²SCAN+rVV10 relaxation of a slab in our DFT code, 7 runs (48 to 132 atoms): 36 to 407 s each on 16 vCPUs (AMD EPYC, Intel Xeon).", "r²SCAN+rVV10 single point of a slab in our DFT code, 3 runs (132 atoms): 204 to 356 s each on 60 vCPUs (AMD EPYC, Intel Xeon).", "r²SCAN+rVV10 single point of a slab in our DFT code, 4 runs (48 to 84 atoms): 63 to 265 s each on 16 vCPUs (AMD EPYC, Intel Xeon)."]}